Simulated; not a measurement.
{"series": "Adsorption of the hydrides of C, N, O and F on hydroxylated wurtzite ZnO(0001), with 5.6 bridging OH per nm², beyond DFT", "what_changes": "the element", "about": "These values are gathered from the members' own records, and the series may have further members that aren't given here. A pair of members is compared in the methods that have both. The methods disagree on it if two put it in opposite orders, each by more than any stated margin, and it's otherwise too close to tell if one is within that margin. Signs are counted likewise. A percentage is null where the mean size is within the margin. Agreement between methods doesn't show that they're right.", "quantities": [{"quantity": "adsorption energy, in eV", "methods_and_checks": ["Plane-wave PAW DFT, with one adsorbate in a periodic slab's cell. A learned potential proposed the poses, r²SCAN+rVV10 relaxed the best, and the other functionals took its lowest structure, which they relaxed again on metals and left as it was elsewhere, so another form may be lower in them. Each value is for the lowest structure found in which the adsorbate stays whole, counted from the clean slab and the free adsorbate, and is negative for binding. A member that reacted in every start, or in effect in its lowest structure, is missing. Reactions weren't searched for and no barrier was calculated, so a member with no remark on a lower product may be only metastable too. Members can also differ in their cell, as each one's coverage shows, and unlike surfaces in their slab's thickness and in how fully they're ended. The methods beyond DFT are single points on r²SCAN+rVV10's structures. The RPA takes the whole slab and PBEsol's orbitals, and rSE adds renormalised single excitations. A CCSD(T)-corrected value is RPA+rSE's on the slab, or failing that r²SCAN+rVV10's, plus CCSD(T)'s difference from it on a capped cluster."], "members": [{"member": "NH3", "note": "0.9 per nm²; N bonded to the surface's Zn at 2.03 Å, hydrogen-bonded, with 4 Zn–O bonds of the slab opened; in r²SCAN+rVV10 its class is unchecked against measurements; in RPA+rSE its class is unchecked against measurements", "RPA+rSE": -0.96, "RPA": -0.91, "r²SCAN+rVV10": -1.08, "rev-vdW-DF2": -1.12, "RPBE-D3": -1.34, "HSE06-D3": -1.22, "ωB97M-V": -1.0}, {"member": "H2O", "note": "0.9 per nm²; O bonded to the surface's Zn at 2.02 Å, hydrogen-bonded, with 4 Zn–O bonds of the slab opened; in r²SCAN+rVV10 its class is unchecked against measurements; in RPA+rSE its class is unchecked against measurements", "RPA+rSE": -1.02, "RPA": -0.94, "r²SCAN+rVV10": -1.16, "rev-vdW-DF2": -1.1, "RPBE-D3": -1.22, "HSE06-D3": -1.19, "ωB97M-V": -1.05}, {"member": "HF", "note": "0.9 per nm²; H partly bonded to the surface's Zn at 2.20 Å, hydrogen-bonded; the search also met a lower product of a reaction, at -1.71 eV in r²SCAN+rVV10; in r²SCAN+rVV10 its class is unchecked against measurements; in RPA+rSE its class is unchecked against measurements", "RPA+rSE": -0.45, "RPA": -0.32, "r²SCAN+rVV10": -0.57, "rev-vdW-DF2": -0.38, "RPBE-D3": -0.37, "HSE06-D3": -0.46, "ωB97M-V": -0.46}], "agreement": {"margin": 0.05, "all methods": {"on_each_member's_sign": {"agree": 3, "disagree": 0}, "on_each_pair's_order": {"agree": 2, "disagree": 1}}, "RPA against RPA+rSE": {"on_each_member's_sign": {"agree": 3, "disagree": 0}, "on_each_pair's_order": {"agree": 2, "disagree": 0, "too_close_to_tell": 1}, "mean_difference": 0.0867, "mean_absolute_difference_as_percent_of_the_mean_size": 10.7, "mean_absolute_difference_in_changes_between_members_as_percent_of_their_mean_size": 14.0}, "r²SCAN+rVV10 against RPA+rSE": {"on_each_member's_sign": {"agree": 3, "disagree": 0}, "on_each_pair's_order": {"agree": 3, "disagree": 0}, "mean_difference": -0.127, "mean_absolute_difference_as_percent_of_the_mean_size": 15.6, "mean_absolute_difference_in_changes_between_members_as_percent_of_their_mean_size": 3.5}, "rev-vdW-DF2 against RPA+rSE": {"on_each_member's_sign": {"agree": 3, "disagree": 0}, "on_each_pair's_order": {"agree": 2, "disagree": 0, "too_close_to_tell": 1}, "mean_difference": -0.0567, "mean_absolute_difference_as_percent_of_the_mean_size": 12.8, "mean_absolute_difference_in_changes_between_members_as_percent_of_their_mean_size": 40.4}, "RPBE-D3 against RPA+rSE": {"on_each_member's_sign": {"agree": 3, "disagree": 0}, "on_each_pair's_order": {"agree": 2, "disagree": 1}, "mean_difference": -0.167, "mean_absolute_difference_as_percent_of_the_mean_size": 27.2, "mean_absolute_difference_in_changes_between_members_as_percent_of_their_mean_size": 80.7}, "HSE06-D3 against RPA+rSE": {"on_each_member's_sign": {"agree": 3, "disagree": 0}, "on_each_pair's_order": {"agree": 2, "disagree": 0, "too_close_to_tell": 1}, "mean_difference": -0.147, "mean_absolute_difference_as_percent_of_the_mean_size": 18.1, "mean_absolute_difference_in_changes_between_members_as_percent_of_their_mean_size": 43.9}, "ωB97M-V against RPA+rSE": {"on_each_member's_sign": {"agree": 3, "disagree": 0}, "on_each_pair's_order": {"agree": 2, "disagree": 0, "too_close_to_tell": 1}, "mean_difference": -0.0267, "mean_absolute_difference_as_percent_of_the_mean_size": 3.3, "mean_absolute_difference_in_changes_between_members_as_percent_of_their_mean_size": 5.3}}}]}